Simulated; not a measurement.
{"title": "Ordered monolayers of R–COOH (R = butyl) on bare β-Mo₂N(001)", "method": "Plane-wave PAW DFT in VASP 6.6.1, at 0 K with no vibrations. rev-vdW-DF2 relaxed the structures, and r²SCAN+rVV10, optB88-vdW and BEEF-vdW are single points on those. The three vdW-DFs use VASP's recommended PAW datasets at 500 eV, and r²SCAN+rVV10 harder ones at 600 eV. The single points have real-space projectors, a dipole correction and on a metal a finer mesh of k-points than the relaxations. Smearing is Gaussian, of 0.15 eV on a metal and otherwise 0.03, and energies are extrapolated to none. At each density, rigid molecules with extended chains were packed from random starts, the learned potential PET-MAD-S with D3 relaxed and varied the best of those, and DFT relaxed the lowest few. The free molecule is the lowest of up to four conformers, with its chain extended. A second search on the potential began from the lowest arrangements of the heads and their protons that it had found with ethyl tails.", "known_errors": "This kind of calculation missed our marks against measured monolayers, each of which was compared at its measured density, or else at the one with the lowest energy per molecule. For 33 layers the change of work function was off by 0.5 to 0.6 eV (69 to 87%, by the functional), mostly too negative, which is about as poor as guessing one value. Only 8 of those were measured from a clean face, and there rev-vdW-DF2 was off by 0.4 eV (56%). The tilts of 22 were off by 23° (109%), mostly too large. The thicknesses of 13 were off by 18%, and the densities of 18 by 19%, both mostly too small. The energies are unchecked. A second, harder search of 55 random layers found a packing over 0.1 eV lower for 3 of them, by up to 0.3 eV (16%). It moved their changes of work function, which depend strongly on the packing, by about 0.14 eV (12%) on average, and by up to 1.6 eV. Finer k-points moved 16 layers' energies by at most 0.02 eV (0.3% on average). The layer is a perfect crystal with at most three molecules in its cell, on a flat face. So small a cell can space the heads unevenly, which overstates a layer's crowding. A real layer has disordered chains, domains and pinholes, and may rebuild the face, as thiolates do on Cu, Ag and Au by binding adatoms. The search started from the stated form of the head, with acidic protons free to move, so another form may be lower. No barrier to forming the layer, or to its falling apart, was calculated. The energies leave out the entropy that a gas loses on binding, and any solvent, so they don't by themselves say which density forms. ", "face": {"name": "bare β-Mo₂N(001)", "made": "The slab was cut from the bulk crystal, with 4 atomic layers. The lowest 2 are held at the bulk's places. The best arrangements from annealing with the learned potential PET-MAD-S were at most 0.01 eV lower in DFT. It keeps the lattice constants of r²SCAN+rVV10, and was relaxed again in each layer's own cell.", "caveat": "In r²SCAN+rVV10 this slab is slightly lower with weak magnetic moments, which may be an artefact of the functional. The values here are with no spin.", "known_error": "The values are for the face as it was prepared, unless a doubt says otherwise. "}, "molecule": {"formula": "C₅H₁₀O₂", "smiles": "OC(=O)CCCC", "R": "butyl"}, "equation": "R–COOH → RCOO* + ½ H₂", "notation": "* marks what is on the face, and a negative energy is downhill from the clean face and the gas. A tilt is from the face's normal, and the thickness runs from the clean face's highest atom to each molecule's highest, both other than H, and is averaged over the cell's molecules. The change of work function is that of the vacuum level over the face, against that under the slab.", "layers": [{"molecules_per_nm²": 5.54, "area_per_molecule_Å²": 18.0, "molecules_in_the_cell": 1, "k_points": "10×10", "energy_per_area_in_rev-vdW-DF2_eV_per_nm²": -14.9, "work_function_of_the_clean_slab_eV": {"rev-vdW-DF2": 4.14, "r²SCAN+rVV10": 3.81, "optB88-vdW": 4.15, "BEEF-vdW": 4.06}, "tilt_of_each_tail_degrees": [28], "thickness_Å": 7.1, "gauche_bonds_within_the_cell's_tails": 0, "each_molecule's_bonds_to_the_face_Å": ["O–Mo 2.10, O–Mo 2.11"], "packings_relaxed_with_the_potential": 199, "DFT's_other_packings_above_it_eV_per_molecule": [0.01, 0.01]}, {"molecules_per_nm²": 3.69, "area_per_molecule_Å²": 27.1, "molecules_in_the_cell": 2, "k_points": "5×7", "energy_per_area_in_rev-vdW-DF2_eV_per_nm²": -10.1, "work_function_of_the_clean_slab_eV": {"rev-vdW-DF2": 4.13, "r²SCAN+rVV10": 3.8, "optB88-vdW": 4.15, "BEEF-vdW": 4.06}, "tilt_of_each_tail_degrees": [100, 38], "thickness_Å": 5.4, "gauche_bonds_within_the_cell's_tails": 0, "each_molecule's_bonds_to_the_face_Å": ["O–Mo 2.08, O–Mo 2.16", "O–Mo 2.11, O–Mo 2.12"], "packings_relaxed_with_the_potential": 236, "DFT's_other_packings_above_it_eV_per_molecule": [0.08, 0.1]}], "between_the_densities": {"molecules_per_nm²_with_the_lowest_energy_per_molecule": {"rev-vdW-DF2": 3.69, "r²SCAN+rVV10": 3.69, "optB88-vdW": 3.69, "BEEF-vdW": 3.69}, "one_density_is_within_0.05_eV_of_the_lowest_in_every_method": true, "note": "An added molecule's energy is a small difference between two layers, which magnifies their errors several times."}, "structure_of_one_layer": {"molecules_per_nm²": 5.54, "cell_Å": [[3.004, -3.004, 0.0], [3.004, 3.004, 0.0], [0.0, 0.0, 36.0]], "atoms_Å": ["Mo 3.00 0.00 1.00 held", "N 1.50 -1.50 1.11 held", "Mo 0.00 0.00 1.22 held", "Mo 1.50 1.50 2.97 held", "N 3.00 0.00 3.09 held", "Mo 1.50 -1.50 3.20 held", "Mo 3.00 -3.01 5.14", "N 1.50 1.50 5.04", "Mo 3.01 -0.01 5.32", "Mo 1.53 -1.45 7.01", "N -0.07 -0.02 7.23", "Mo 1.53 1.40 7.12", "O 1.56 1.07 9.21", "C 1.39 -0.10 9.72", "O 1.58 -1.20 9.10", "C 0.79 -0.23 11.09", "C 0.99 0.90 12.10", "C 0.17 0.64 13.37", "C 0.34 1.69 14.46", "H 1.11 -1.20 11.50", "H -0.29 -0.34 10.87", "H 2.06 0.98 12.36", "H 0.70 1.86 11.65", "H -0.90 0.57 13.09", "H 0.44 -0.36 13.77", "H -0.31 1.46 15.33", "H 1.38 1.72 14.83", "H 0.08 2.69 14.10"]}, "run_times": ["rev-vdW-DF2 relaxation of a molecule in VASP, with the learned potential PET-MAD-S choosing the steps, 2 runs (17 atoms): 191 to 204 s each on 32 vCPUs (AMD EPYC).", "single points of a molecule in VASP, in rev-vdW-DF2, optB88-vdW, BEEF-vdW (17 atoms): 233 s on 32 vCPUs (AMD EPYC).", "single points of a molecule in VASP, in r²SCAN+rVV10 (17 atoms): 247 s on 32 vCPUs (Intel Xeon).", "rev-vdW-DF2 relaxation of a molecule in VASP, with the learned potential PET-MAD-S choosing the steps (2 atoms): 160 s on 8 vCPUs (AMD EPYC).", "single points of a molecule in VASP, in rev-vdW-DF2, optB88-vdW, BEEF-vdW (2 atoms): 206 s on 8 vCPUs (AMD EPYC).", "single points of a molecule in VASP, in r²SCAN+rVV10 (2 atoms): 183 s on 8 vCPUs (AMD EPYC).", "search over packings with the learned potential PET-MAD-S and D3, 6 runs (22 to 28 atoms): 110 to 295 s each on 16 vCPUs (AMD EPYC).", "rev-vdW-DF2 relaxation in VASP, with the learned potential PET-MAD-S choosing the steps, 7 runs (12 to 36 atoms): 596 to 2,802 s each on 16 vCPUs (AMD EPYC, Intel Xeon).", "single points in VASP, in rev-vdW-DF2, optB88-vdW, BEEF-vdW, 3 runs (12 to 36 atoms): 714 to 4,224 s each on 16 vCPUs (AMD EPYC, Intel Xeon).", "single points in VASP, in r²SCAN+rVV10, 4 runs (12 to 68 atoms): 1,604 to 5,450 s each on 32 vCPUs (AMD EPYC).", "single points in VASP, in rev-vdW-DF2, with spin (28 atoms): 895 s on 16 vCPUs (AMD EPYC).", "search over packings with the learned potential PET-MAD-S and D3, 6 runs (56 to 68 atoms): 608 to 979 s each on 32 vCPUs (AMD EPYC, Intel Xeon).", "rev-vdW-DF2 relaxation in VASP, with the learned potential PET-MAD-S choosing the steps, 3 runs (68 atoms): 2,625 to 3,356 s each on 32 vCPUs (AMD EPYC).", "single points in VASP, in rev-vdW-DF2, optB88-vdW, BEEF-vdW (68 atoms): 2,791 s on 32 vCPUs (Intel Xeon).", "single points in VASP, in rev-vdW-DF2, with spin (68 atoms): 1,459 s on 32 vCPUs (Intel Xeon)."]}